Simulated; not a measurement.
{"formula": "LaRh2Si", "space_group": "Cmcm", "property": "orbital make-up of the electronic states", "method": {"name": "r²SCAN, with Löwdin's projections of the states", "program": "our DFT code", "known_error": "In our tests on 61 crystals, our DFT code and VASP agreed within 0.05 eV on a centre and 1 point on a share nine times in ten, but another choice of orbitals often changes a share by 10 to 60% of itself, and typically moves a centre by 0.1 eV, or by 0.3 for an early metal's d and 0.7 for a metal's p."}, "notes": ["Our DFT code projects the states on free atoms' orbitals, made orthogonal by Löwdin's method, and our own script averages over energy, so counts and shares are approximate.", "A shell's centre is the mean energy of the middle 80% of its filled states, over all its element's atoms, and its marks are the means around their 10% and 90% points. Its count includes its share of the bonds, so a formally empty shell has one too.", "Energies are from the Fermi level, and states are counted down to −12 eV, or −17 for La 5d and Si 3p. A shell may have gaps between its marks, so its centre is a mean and needn't be a level. Weight in a distant band can pull a mark far out, and the centre too.", "Densities of states are of both spins, and are converged to about 5%, except beside narrow peaks and in dips. Those at the Fermi level are averaged over about 0.1 eV, so beside a steep edge they take in its tail.", "The rest of the states lies in shells that aren't named, such as most elements' outer s, or in no orbital, as between the atoms. Most metals' empty p shells aren't projected on, so their neighbours' counts and shares take in part of that weight.", "The d shell of La is wide enough to take in part of the neighbours' states, so its weight in the filled states and at the Fermi level can be too high.", "The f shell of La is empty in the free atom, so its count is mixed in from other states, and its weight in the filled states and at the Fermi level depends much on the projection."], "caution": "The crystal's structure or ground state is in some doubt; see the notes after the results.", "values": {"filled_shells": {"La 5d": {"electrons_per_atom": 2.0, "centre_eV": -2.6, "lower_mark_eV": -6.1, "upper_mark_eV": -0.5}, "La 4f": {"electrons_per_atom": 0.2, "centre_eV": -1.89, "lower_mark_eV": -3.8, "upper_mark_eV": -0.4}, "Rh 4d": {"electrons_per_atom": 8.4, "centre_eV": -2.68, "lower_mark_eV": -4.6, "upper_mark_eV": -1.2}, "Si 3p": {"electrons_per_atom": 2.7, "centre_eV": -3.7, "lower_mark_eV": -5.6, "upper_mark_eV": -1.0}}, "states_at_the_fermi_level_per_eV_per_atom": 0.4, "mean_states_per_eV_per_atom_in_ranges_from_the_fermi_level": {"−1.5 to 0 eV": 0.72, "−0.3 to 0 eV": 0.54, "0 to 0.3 eV": 0.33, "0 to 1.5 eV": 0.59}, "shares_at_the_fermi_level_percent": {"Rh 4d": 40, "La 5d": 25, "Si 3p": 14, "La 4f": 3, "the rest": 18}, "states_at_the_fermi_level_per_eV_per_atom_of_its_element": {"La 5d": 0.4, "La 4f": 0.054, "Rh 4d": 0.32, "Si 3p": 0.22}}, "structure": {"cell": {"a": 4.096, "b": 17.99, "c": 4.091}, "sites": [["La", "4c", 0, 0.0971, 0.25], ["Rh", "4c", 0, 0.4509, 0.25], ["Rh", "4c", 0, 0.7506, 0.25], ["Si", "4c", 0, 0.3189, 0.25]], "relaxed_in": "r²SCAN", "starting_structure": "a guess, made by putting other elements into another crystal's structure, and relaxing or resizing it with learned potentials"}, "ground_state": {"method": "r²SCAN", "program": "our DFT code", "energy_above_hull_meV_per_atom": 0, "magnetic_order": "none"}, "notes_on_the_results": {"notes": ["Within 1.5 eV of the Fermi level the density of states, per eV and atom and averaged over about 0.1 eV, is highest (1.43) at −1.35 eV. Within 1.5 eV of the Fermi level it is lowest (0.29) at −0.55 eV.", "The remaining notes are on the crystal's structure and ground state.", "Learned potentials relaxed some other structures of this formula and put them higher, and DFT didn't calculate them, so one may still be lower."]}, "run_times": {"this_property": ["Our DFT code, r²SCAN single point with density of states (8 atoms, 9×9×9 k-mesh, 4,624-point k-mesh for the density of states): 41 s on 16 vCPUs (AMD EPYC)."]}}